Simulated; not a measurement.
{"series": "Local modes of C_O–Si_Hf(-2) across hosts", "what_changes": "the host", "about": "These values are gathered from the members' own records, and the series may have further members that aren't given here. A pair of members is compared in the methods that have both. The methods disagree on it if two put it in opposite orders, each by more than any stated margin, and it's otherwise too close to tell if one is within that margin. Signs are counted likewise. A percentage is null where the mean size is within the margin. Agreement between methods doesn't show that they're right.", "quantities": [{"quantity": "the harmonic wavenumber of the highest local vibrational mode of the defect's light atoms and their neighbours, in cm⁻¹", "methods_and_checks": ["Plane-wave PAW DFT in VASP, by finite displacements, in cells of 64 to 224 sites. Each method relaxes the defect itself, on one fixed lattice. A mode counts as local only outside the host's phonon bands, so a defect with none may still vibrate faster than one whose mode lies in a gap between them. Another method's value is for the mode that is highest in r²SCAN, though it may not be that method's own highest. It's r²SCAN's value times their ratio, which may be from a smaller cell or fewer k-points. A small v is a vacancy. For modes of heavier atoms, r²SCAN passed a check against 45 measured lines in semiconductors, with none in an oxide. It found no mode for one. Its harmonic values of the rest were 2.0% off on average and 9% at worst, and its changes between defects in one host were 8% off, with the right sign in 269 of the 270 that were over 3%. HSE06 was about 2% off, and PBEsol and RPBE 3 to 4% too low."], "members": [{"member": "Hf₀.₅Zr₀.₅O₂ in hafnia's polar orthorhombic form, with Hf and Zr in alternate (001) planes", "note": "In r²SCAN it lies 15% above the host's phonon bands. The light atom with the largest share is C (66%), which is nearest to Si at 1.82 Å and Zr at 2.16 Å. Its form may be metastable in r²SCAN.", "r²SCAN": 903.0, "HSE06": 908.0, "PBEsol": 878.0, "RPBE": 891.0}, {"member": "monoclinic HfO₂", "note": "In r²SCAN it lies 10% above the host's phonon bands. The light atom with the largest share is Si (14%), which is nearest to O at 1.67 Å and O at 1.70 Å.", "r²SCAN": 903.0, "HSE06": 905.0, "PBEsol": 873.0, "RPBE": 881.0}, {"member": "polar orthorhombic HfO₂", "note": "In r²SCAN it lies 9% above the host's phonon bands. The light atom with the largest share is C (76%), which is nearest to Si at 1.85 Å and Hf at 2.20 Å.", "r²SCAN": 854.0, "HSE06": 858.0, "PBEsol": 834.0, "RPBE": 861.0}], "agreement": {"margin": 10.0, "all methods": {"on_each_member's_sign": {"agree": 3, "disagree": 0}, "on_each_pair's_order": {"agree": 2, "disagree": 0, "too_close_to_tell": 1}}, "HSE06 against r²SCAN": {"on_each_member's_sign": {"agree": 3, "disagree": 0}, "on_each_pair's_order": {"agree": 2, "disagree": 0, "too_close_to_tell": 1}, "mean_difference": 3.67, "mean_absolute_difference_as_percent_of_the_mean_size": 0.4, "mean_absolute_difference_in_changes_between_members_as_percent_of_their_mean_size": 6.1}, "PBEsol against r²SCAN": {"on_each_member's_sign": {"agree": 3, "disagree": 0}, "on_each_pair's_order": {"agree": 2, "disagree": 0, "too_close_to_tell": 1}, "mean_difference": -25.0, "mean_absolute_difference_as_percent_of_the_mean_size": 2.8, "mean_absolute_difference_in_changes_between_members_as_percent_of_their_mean_size": 20.4}, "RPBE against r²SCAN": {"on_each_member's_sign": {"agree": 3, "disagree": 0}, "on_each_pair's_order": {"agree": 2, "disagree": 0, "too_close_to_tell": 1}, "mean_difference": -9.0, "mean_absolute_difference_as_percent_of_the_mean_size": 1.5, "mean_absolute_difference_in_changes_between_members_as_percent_of_their_mean_size": 59.2}}}]}